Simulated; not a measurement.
{"title": "Diffusion of Sn through NbB₂, as an interstitial", "series": ["Guests in NbB₂, between the sites", "Sn in conducting borides, oxides and phosphides, between the sites"], "method": "Plane-wave PAW DFT in our DFT code, in a neutral periodic cell of the ideal crystal, of fixed size, at 0 K, with no zero-point energy or spin–orbit coupling. The learned potential PET-OMat-S 1.0 proposed starting structures, and gives none of the values. r²SCAN relaxed them with quicker settings: a 2×2×2 k-mesh, a smearing of 0.2 eV, coarser grids, larger cores for a host's late metals, and plane waves that fade out around 390 eV. r²SCAN's energies are single points at those structures, on a 6×6×5 mesh (interpolated from a coarser one) with that cutoff at 390 eV and a search for lower electronic and magnetic states, and are extrapolated from a smearing of 0.1 eV to none. PBEsol, RPBE and optB86b-vdW gave single points on the coarse mesh, with spin only where r²SCAN has moments and with those structures stretched to each one's own lattice, and take r²SCAN's correction for the mesh.", "search": "The potential found 35 forms and tried 222 paths between them. r²SCAN then made 42 relaxations, screened the saddles that could matter by single points, and made 40 climbing-image elastic bands, from bent starts. No saddle's vibrations were calculated. The search lets the guest push out a host atom that stays near, but adds no other defect to the ideal crystal. This is diffusion through the perfect lattice, while in a real film grain boundaries are often much faster.", "definitions": "The migration barrier is the highest saddle of the lowest path found on which the guest can travel without end, over the defect's lowest form. The highest saddle over the guest's own element is the solution energy plus the barrier. The guest comes from white (β) Sn. A relaxation volume is by how much the defect would swell the crystal at a fixed shape (which the bulk modulus also assumes), and directions are on the conventional cell's three axes.", "known_errors": "Interstitials' barriers in compounds haven't been checked against measurements. In tests, a final mesh 1.6 times as dense moved 9 barriers by 0.01 eV on average (0.4% of their size, and 0.03 eV at most), and 21 vacancies' formation energies by 0.03 eV on average (1.4% of their size, and 0.13 eV at most). Cells of twice the size moved 14 barriers by 0.09 eV on average (3.0% of their size, and 0.39 eV at most), and 12 vacancies' formation energies by 0.07 eV on average (2.3% of their size, and 0.29 eV at most). VASP in our DFT code's place moved 7 barriers by 0.01 eV on average (0.3% of their size, and 0.02 eV at most), and 4 vacancies' formation energies by 0.01 eV on average (0.3% of their size, and 0.02 eV at most). The search can miss a lower path or form. Of 53 routes that a test searched again, twice as hard and with other potentials, 4 ended with a saddle or a resting form over 0.1 eV lower, and 2 with one that much higher, by up to 23% of the barrier. ", "host": {"name": "NbB₂", "structure": "AlB₂ type", "space_group": "P6/mmm (191)", "r²SCAN lattice constants, Å": [3.102, 3.102, 3.324], "r²SCAN bulk modulus, GPa": 297, "supercell": "192 sites, at least 12.41 Å from their images", "formation energy, eV per atom": {"r²SCAN": -0.75, "PBEsol": -0.79, "RPBE": -0.71, "optB86b-vdW": -0.74}, "r²SCAN mean Bader charges, e": {"Nb": 1.42, "B": -0.71}}, "values": {"migration barrier, eV": {"r²SCAN": 2.19, "PBEsol": 2.33, "RPBE": 2.02, "optB86b-vdW": 2.19}, "solution energy, eV": {"r²SCAN": 12.88, "PBEsol": 12.94, "RPBE": 12.58, "optB86b-vdW": 12.61}, "highest saddle over the guest's own element, eV": {"r²SCAN": 15.07, "PBEsol": 15.26, "RPBE": 14.6, "optB86b-vdW": 14.8}, "directions": "That barrier is for travel within the (0 0 1) plane or any equivalent.", "migration barrier in all three dimensions (an upper bound), eV": {"r²SCAN": 4.91, "PBEsol": 4.67, "RPBE": 4.66, "optB86b-vdW": 4.65}, "with the guest never resting on a host atom's site": {"lowest such form over the lowest of all, eV": {"r²SCAN": 0.64, "PBEsol": 0.82, "RPBE": 0.57, "optB86b-vdW": 0.7}, "migration barrier from that form, eV": {"r²SCAN": 4.34, "PBEsol": 3.98, "RPBE": 4.19, "optB86b-vdW": 4.02}}, "agreement": "r²SCAN, PBEsol, RPBE and optB86b-vdW put the migration barrier from 2.02 to 2.33 eV, a spread of 14% of r²SCAN's value."}, "rates": {"about": "Each is log₁₀ of a rate in s⁻¹, as ν exp(−E/kT) with that functional's energy. ν is 9.4 THz, the frequency in a sine-shaped well of the limiting hop's r²SCAN height, length and mass. That leaves out the entropy and the number of equivalent hops, which can add two or more decades, and an error of 0.1 eV is 0.75 decades at 400 °C.", "one interstitial's passages over the highest saddle": {"100 °C": {"r²SCAN": -16.6, "PBEsol": -18.4, "RPBE": -14.3, "optB86b-vdW": -16.6}, "400 °C": {"r²SCAN": -3.4, "PBEsol": -4.4, "RPBE": -2.1, "optB86b-vdW": -3.4}, "800 °C": {"r²SCAN": 2.7, "PBEsol": 2.1, "RPBE": 3.5, "optB86b-vdW": 2.7}}}, "the lowest form, in r²SCAN": {"form": "The guest is on a site of B, 0.15 Å from its centre. Empty or shared site: B (3.0 Å from the guest). An atom of B (3.1 Å from the guest) lies off the sites, 1.54 Å from an atom of B. An atom of B (3.1 Å from the guest) lies off the sites, 1.54 Å from an atom of B.", "guest's nearest atoms' distances, Å": {"B": [2.1, 2.14, 2.14], "Nb": [2.65, 2.65, 2.67, 2.67, 2.71, 2.71]}, "guest's moment, μB": 0.0, "relaxation volume, Å³": 31.1, "atoms around the guest (x y z from it, Å)": "B 1.74 -1.18 0.00; B 0.08 2.13 0.00; B -1.81 -1.15 0.00; Nb -1.73 0.79 -1.85; Nb -1.73 0.79 1.85; Nb 1.61 0.74 -2.00; Nb 1.61 0.74 2.00; Nb -0.04 -2.03 -1.79; Nb -0.04 -2.03 1.80; B -1.56 2.61 0.00; B 3.05 -0.10 0.00; B 1.52 2.57 -0.77; B 1.52 2.57 0.77; B -3.18 -0.13 0.00; B 1.53 -2.87 0.00; B -1.61 -2.86 0.00; B -0.06 -0.16 -3.38; B -0.06 -0.16 3.38; B 2.92 1.71 0.00"}, "the highest saddle, in r²SCAN": {"on a hop in which": "an atom of B moves 1.09 Å", "guest's nearest atoms' distances, Å": {"B": [2.37, 2.38, 2.43, 2.44, 2.65, 2.73], "Nb": [2.59, 2.6, 2.61, 2.63, 3.01, 3.03]}, "guest's moment, μB": 0.0, "relaxation volume, Å³": 36.3, "atoms around the guest (x y z from it, Å)": "B -0.48 2.32 0.03; B -2.37 -0.19 0.05; B -0.47 -2.35 -0.43; B -1.84 -1.52 -0.52; Nb 1.13 1.43 -1.83; Nb 1.13 1.37 1.89; Nb -0.47 -1.63 1.98; Nb -0.49 -1.31 -2.23; B 2.62 0.42 0.05; B 1.04 -2.50 0.31; Nb -2.07 1.32 1.74; Nb -2.09 1.39 -1.70; B 1.07 3.10 0.04; Nb 2.62 -1.36 -1.65; B 2.60 2.18 0.05; B -1.90 -2.78 0.44; B -0.49 0.36 3.38; Nb 2.61 -1.43 1.74"}, "path": {"about": "Energies here are r²SCAN's with the quicker settings, over form A, which is the lowest with the final ones. These hops can be repeated without end, and each round advances the guest by 1.55 Å along [1 1 0] on average.", "forms": {"A": {"energy, eV": 0.0, "form": "The guest is on a site of B, 0.15 Å from its centre. Empty or shared site: B (3.0 Å from the guest). An atom of B (3.1 Å from the guest) lies off the sites, 1.54 Å from an atom of B. An atom of B (3.1 Å from the guest) lies off the sites, 1.54 Å from an atom of B."}, "B": {"energy, eV": 0.09, "form": "The guest is on a site of B, 0.0 Å from its centre. Empty or shared site: B (1.8 Å from the guest). An atom of B (2.1 Å from the guest) lies off the sites, 1.58 Å from an atom of B. An atom of B (2.1 Å from the guest) lies off the sites, 1.58 Å from an atom of B."}, "C": {"energy, eV": 0.55, "form": "The guest is on a site of B, 0.07 Å from its centre. An atom of B (2.2 Å from the guest) lies off the sites, 1.66 Å from an atom of B."}, "D": {"energy, eV": 0.68, "form": "The guest is on a site of B, 0.09 Å from its centre. An atom of B (2.2 Å from the guest) lies off the sites, 1.56 Å from an atom of B."}, "E": {"energy, eV": 0.65, "form": "The guest lies off the sites, 0.84 Å from the nearest. Empty or shared sites: B (0.8 Å from the guest), B (1.0 Å from the guest), B (2.2 Å from the guest), B (3.1 Å from the guest). An atom of B (2.4 Å from the guest) lies off the sites, 1.59 Å from an atom of B. An atom of B (2.4 Å from the guest) lies off the sites, 1.59 Å from an atom of B. An atom of B (3.2 Å from the guest) lies off the sites, 1.57 Å from an atom of B. An atom of B (3.2 Å from the guest) lies off the sites, 1.57 Å from an atom of B."}, "F": {"energy, eV": 1.88, "form": "The guest is on a site of B, 0.52 Å from its centre. Empty or shared sites: B (1.3 Å from the guest), B (3.1 Å from the guest). An atom of B (2.3 Å from the guest) lies off the sites, 1.5 Å from an atom of B. An atom of B (2.7 Å from the guest) lies off the sites, 1.56 Å from an atom of B. An atom of B (3.4 Å from the guest) lies off the sites, 1.56 Å from an atom of B."}, "G": {"energy, eV": 1.97, "form": "The guest is on a site of B, 0.56 Å from its centre. Empty or shared sites: B (1.3 Å from the guest), B (3.0 Å from the guest). An atom of B (2.3 Å from the guest) lies off the sites, 1.57 Å from an atom of B. An atom of B (3.0 Å from the guest) lies off the sites, 1.55 Å from an atom of B. An atom of B (3.3 Å from the guest) lies off the sites, 1.55 Å from an atom of B."}, "H": {"energy, eV": 0.61, "form": "The guest lies off the sites, 0.91 Å from the nearest. Empty or shared sites: B (0.9 Å from the guest), B (0.9 Å from the guest), B (3.1 Å from the guest), B (3.1 Å from the guest). An atom of B (3.2 Å from the guest) lies off the sites, 1.57 Å from an atom of B. An atom of B (3.2 Å from the guest) lies off the sites, 1.57 Å from an atom of B. An atom of B (3.2 Å from the guest) lies off the sites, 1.57 Å from an atom of B. An atom of B (3.2 Å from the guest) lies off the sites, 1.57 Å from an atom of B."}}, "hops": [{"from": "A", "to": "B", "in which": "an atom of B moves 1.72 Å", "top, eV": 0.92}, {"from": "B", "to": "C", "in which": "an atom of B moves 0.76 Å and an atom of B moves 0.73 Å", "top, eV": 0.73}, {"from": "C", "to": "D", "in which": "an atom of B moves 1.74 Å", "top, eV": 1.14}, {"from": "D", "to": "C", "in which": "an atom of B moves 1.74 Å", "top, eV": 1.14}, {"from": "C", "to": "B", "in which": "an atom of B moves 0.76 Å and an atom of B moves 0.73 Å", "top, eV": 0.73}, {"from": "B", "to": "A", "in which": "an atom of B moves 1.72 Å", "top, eV": 0.92}, {"from": "A", "to": "E", "in which": "an atom of B moves 1.79 Å and an atom of B moves 1.76 Å", "top, eV": 2.1}, {"from": "E", "to": "F", "in which": "an atom of B moves 1.5 Å, an atom of B moves 1.16 Å and an atom of B moves 1.1 Å", "top, eV": 2.05}, {"from": "F", "to": "G", "in which": "an atom of B moves 1.09 Å", "top, eV": 2.12}, {"from": "G", "to": "H", "in which": "an atom of B moves 1.12 Å", "top, eV": 2.06}, {"from": "H", "to": "G", "in which": "an atom of B moves 1.12 Å", "top, eV": 2.06}, {"from": "G", "to": "F", "in which": "an atom of B moves 1.09 Å", "top, eV": 2.12}, {"from": "F", "to": "E", "in which": "an atom of B moves 1.5 Å, an atom of B moves 1.16 Å and an atom of B moves 1.1 Å", "top, eV": 2.05}, {"from": "E", "to": "A", "in which": "an atom of B moves 1.79 Å and an atom of B moves 1.76 Å", "top, eV": 2.1}]}, "notes_on_the_results": {"doubts": ["In r²SCAN this ideal crystal would gain by forming vacancies at any chemical potentials, so a real one probably differs from it, and nothing is given for an equilibrium."]}, "run_times": ["r²SCAN relaxation of the perfect supercell, in our DFT code (192 atoms): 84 s on 16 vCPUs (AMD EPYC).", "r²SCAN single points at the full cutoff, on the fine mesh with a search for lower electronic states, and on the coarse mesh, in our DFT code (192 atoms): 821 s on 16 vCPUs (AMD EPYC).", "single points in PBEsol, RPBE, optB86b-vdW, in our DFT code (192 atoms): 158 s on 8 vCPUs (AMD EPYC).", "relaxations of a reference crystal or molecule in each functional, in our DFT code, 8 runs (1 to 36 atoms): 5 to 49 s each on 8 vCPUs (AMD EPYC).", "a search for forms and paths with the learned potential PET-OMat-S 1.0, which only proposes structures, 2 runs (193 atoms): 4,915 to 8,085 s each on 8 vCPUs (AMD EPYC).", "a stretch of the search for the lowest path, which is many r²SCAN relaxations and elastic bands, in our DFT code (193 atoms): 1,420 s on one H100.", "r²SCAN single points at the full cutoff, on the fine mesh with a search for lower electronic states, and on the coarse mesh, in our DFT code, 10 runs (193 atoms): 31 to 38 s each on one H100.", "single points in PBEsol, RPBE, optB86b-vdW, in our DFT code (193 atoms): 81 s on one H100."]}